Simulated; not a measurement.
{"series": "Adsorption of ZrCl4 on bare Al₂O₃", "what_changes": "its form and face", "about": "These values are gathered from the members' own records, and the series may have further members that aren't given here. A pair of members is compared in the methods that have both. The methods disagree on it if two put it in opposite orders, each by more than any stated margin, and it's otherwise too close to tell if one is within that margin. Signs are counted likewise. A percentage is null where the mean size is within the margin. Agreement between methods doesn't show that they're right.", "quantities": [{"quantity": "adsorption energy, in eV", "methods_and_checks": ["Plane-wave PAW DFT, with one adsorbate in a periodic slab's cell. A learned potential proposed the poses, r²SCAN+rVV10 relaxed the best, and the other functionals took its lowest structure, which they relaxed again on metals and left as it was elsewhere, so another form may be lower in them. Each value is for the lowest structure found in which the adsorbate stays whole, counted from the clean slab and the free adsorbate, and is negative for binding. A member that reacted in every start, or in effect in its lowest structure, is missing. Reactions weren't searched for and no barrier was calculated, so a member with no remark on a lower product may be only metastable too. Members can also differ in their cell, as each one's coverage shows, and unlike surfaces in their slab's thickness and in how fully they're ended."], "members": [{"member": "bare α-Al₂O₃(0001)", "note": "0.7 per nm²; Zr bonded to the surface's O at 2.08 Å; its class is unchecked against measurements", "r²SCAN+rVV10": -4.38, "rev-vdW-DF2": -3.99, "RPBE-D3": -3.77, "HSE06-D3": -4.66, "ωB97M-V": -4.51}, {"member": "bare α-Al₂O₃(1-102)", "note": "0.8 per nm²; Zr bonded to the surface's O at 2.11 Å; its class is unchecked against measurements", "r²SCAN+rVV10": -3.65, "rev-vdW-DF2": -3.21, "RPBE-D3": -3.05, "HSE06-D3": -4.0, "ωB97M-V": -3.83}, {"member": "bare amorphous Al₂O₃", "note": "0.9 per nm²; Zr bonded to the surface's O at 2.15 Å; the search also met a lower product of a reaction, at -3.21 eV in r²SCAN+rVV10; its class is unchecked against measurements. ", "r²SCAN+rVV10": -3.1, "rev-vdW-DF2": -2.76, "RPBE-D3": -2.48, "HSE06-D3": -3.28, "ωB97M-V": -3.16}], "agreement": {"margin": 0.05, "all methods": {"on_each_member's_sign": {"agree": 3, "disagree": 0}, "on_each_pair's_order": {"agree": 3, "disagree": 0}}, "rev-vdW-DF2 against r²SCAN+rVV10": {"on_each_member's_sign": {"agree": 3, "disagree": 0}, "on_each_pair's_order": {"agree": 3, "disagree": 0}, "mean_difference": 0.39, "mean_absolute_difference_as_percent_of_the_mean_size": 10.5, "mean_absolute_difference_in_changes_between_members_as_percent_of_their_mean_size": 7.8}, "RPBE-D3 against r²SCAN+rVV10": {"on_each_member's_sign": {"agree": 3, "disagree": 0}, "on_each_pair's_order": {"agree": 3, "disagree": 0}, "mean_difference": 0.61, "mean_absolute_difference_as_percent_of_the_mean_size": 16.4, "mean_absolute_difference_in_changes_between_members_as_percent_of_their_mean_size": 1.6}, "HSE06-D3 against r²SCAN+rVV10": {"on_each_member's_sign": {"agree": 3, "disagree": 0}, "on_each_pair's_order": {"agree": 3, "disagree": 0}, "mean_difference": -0.27, "mean_absolute_difference_as_percent_of_the_mean_size": 7.3, "mean_absolute_difference_in_changes_between_members_as_percent_of_their_mean_size": 13.3}, "ωB97M-V against r²SCAN+rVV10": {"on_each_member's_sign": {"agree": 3, "disagree": 0}, "on_each_pair's_order": {"agree": 3, "disagree": 0}, "mean_difference": -0.123, "mean_absolute_difference_as_percent_of_the_mean_size": 3.3, "mean_absolute_difference_in_changes_between_members_as_percent_of_their_mean_size": 9.4}}}]}